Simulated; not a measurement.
{"series": "Paramagnetic pairs with Zn on a site of Ga in zinc-blende GaP, at the charge -1", "what_changes": "its partner (a small v is a vacancy)", "about": "These values are gathered from the members' own records, and the series may have further members that aren't given here. A pair of members is compared in the methods that have both. The methods disagree on it if two put it in opposite orders, each by more than any stated margin, and it's otherwise too close to tell if one is within that margin. Signs are counted likewise. A percentage is null where the mean size is within the margin. Agreement between methods doesn't show that they're right.", "quantities": [{"quantity": "the principal hyperfine coupling of ⁶⁹Ga, for the shell and along the axis where it's largest in HSE06, in MHz", "methods_and_checks": ["These are calculated by DFT in VASP, in HSE06, a dielectric-dependent PBE0, r²SCAN and PBEsol, all at HSE06's static structure, with no spin–orbit coupling. Even in the hybrids, a small isotropic part can be off by tens of per cent or more for that reason, as each record's tests on radicals show. Each cell has one k-point. For the same spin density a coupling goes as 1/S. Against measured couplings, HSE06's median error in size was 7% for nuclei other than transition-metal guests' own, which passed our check, and 39% for those, which missed it: d³ and d⁵ ions were too small, and the d⁷ and d⁸ ions of Co, Ni and Cu too large."], "members": [{"member": "Cd_Ga, S = 1/2", "HSE06": -47.7, "DD-PBE0": -37.2, "r²SCAN": -37.6, "PBEsol": -25.9}, {"member": "H_i, S = 1/2", "note": "never the lowest charge", "HSE06": 1839.0, "DD-PBE0": 1736.0, "r²SCAN": 1734.0, "PBEsol": 1575.0}, {"member": "Mg_Ga, S = 1/2", "note": "its spin is spread widely", "HSE06": -47.7, "DD-PBE0": -36.4, "r²SCAN": -37.1, "PBEsol": -24.9}, {"member": "O_P, S = 1/2", "note": "never the lowest charge", "HSE06": 2361.0, "DD-PBE0": 2121.0, "r²SCAN": 2277.0, "PBEsol": 1769.0}, {"member": "Zn_Ga, S = 1/2", "note": "its spin is spread widely", "HSE06": -40.4, "DD-PBE0": -30.8, "r²SCAN": -31.6, "PBEsol": -21.2}, {"member": "v_P, S = 1/2", "HSE06": 2373.0, "DD-PBE0": 2233.0, "r²SCAN": 2289.0, "PBEsol": 2025.0}], "agreement": {"margin": 1.0, "all methods": {"on_each_member's_sign": {"agree": 6, "disagree": 0}, "on_each_pair's_order": {"agree": 14, "disagree": 0, "too_close_to_tell": 1}}, "DD-PBE0 against HSE06": {"on_each_member's_sign": {"agree": 6, "disagree": 0}, "on_each_pair's_order": {"agree": 14, "disagree": 0, "too_close_to_tell": 1}, "mean_difference": -75.3, "mean_absolute_difference_as_percent_of_the_mean_size": 7.7, "mean_absolute_difference_in_changes_between_members_as_percent_of_their_mean_size": 8.6}, "r²SCAN against HSE06": {"on_each_member's_sign": {"agree": 6, "disagree": 0}, "on_each_pair's_order": {"agree": 14, "disagree": 0, "too_close_to_tell": 1}, "mean_difference": -40.6, "mean_absolute_difference_as_percent_of_the_mean_size": 4.5, "mean_absolute_difference_in_changes_between_members_as_percent_of_their_mean_size": 4.5}, "PBEsol against HSE06": {"on_each_member's_sign": {"agree": 6, "disagree": 0}, "on_each_pair's_order": {"agree": 14, "disagree": 0, "too_close_to_tell": 1}, "mean_difference": -190.0, "mean_absolute_difference_as_percent_of_the_mean_size": 18.9, "mean_absolute_difference_in_changes_between_members_as_percent_of_their_mean_size": 21.1}}}, {"quantity": "the principal hyperfine coupling of ³¹P, for the shell and along the axis where it's largest in HSE06, in MHz", "methods_and_checks": ["These are calculated by DFT in VASP, in HSE06, a dielectric-dependent PBE0, r²SCAN and PBEsol, all at HSE06's static structure, with no spin–orbit coupling. Even in the hybrids, a small isotropic part can be off by tens of per cent or more for that reason, as each record's tests on radicals show. Each cell has one k-point. For the same spin density a coupling goes as 1/S. Against measured couplings, HSE06's median error in size was 7% for nuclei other than transition-metal guests' own, which passed our check, and 39% for those, which missed it: d³ and d⁵ ions were too small, and the d⁷ and d⁸ ions of Co, Ni and Cu too large."], "members": [{"member": "Cd_Ga, S = 1/2", "note": "In PBEsol this coupling differs between the one k-point and a mesh by 12% of the larger.", "HSE06": 309.0, "DD-PBE0": 245.0, "r²SCAN": 288.0, "PBEsol": 198.0}, {"member": "H_i, S = 1/2", "note": "never the lowest charge", "HSE06": 397.0, "DD-PBE0": 391.0, "r²SCAN": 391.0, "PBEsol": 380.0}, {"member": "Mg_Ga, S = 1/2", "note": "its spin is spread widely. In PBEsol this coupling differs between the one k-point and a mesh by 12% of the larger.", "HSE06": 295.0, "DD-PBE0": 225.0, "r²SCAN": 262.0, "PBEsol": 180.0}, {"member": "O_P, S = 1/2", "note": "never the lowest charge", "HSE06": 143.0, "DD-PBE0": 132.0, "r²SCAN": 146.0, "PBEsol": 114.0}, {"member": "Zn_Ga, S = 1/2", "note": "its spin is spread widely. In PBEsol this coupling differs between the one k-point and a mesh by 17% of the larger.", "HSE06": 226.0, "DD-PBE0": 175.0, "r²SCAN": 205.0, "PBEsol": 139.0}, {"member": "v_P, S = 1/2", "HSE06": 159.0, "DD-PBE0": 154.0, "r²SCAN": 165.0, "PBEsol": 146.0}], "agreement": {"margin": 1.0, "all methods": {"on_each_member's_sign": {"agree": 6, "disagree": 0}, "on_each_pair's_order": {"agree": 14, "disagree": 1}}, "DD-PBE0 against HSE06": {"on_each_member's_sign": {"agree": 6, "disagree": 0}, "on_each_pair's_order": {"agree": 15, "disagree": 0}, "mean_difference": -34.5, "mean_absolute_difference_as_percent_of_the_mean_size": 13.5, "mean_absolute_difference_in_changes_between_members_as_percent_of_their_mean_size": 30.1}, "r²SCAN against HSE06": {"on_each_member's_sign": {"agree": 6, "disagree": 0}, "on_each_pair's_order": {"agree": 15, "disagree": 0}, "mean_difference": -12.0, "mean_absolute_difference_as_percent_of_the_mean_size": 5.9, "mean_absolute_difference_in_changes_between_members_as_percent_of_their_mean_size": 15.8}, "PBEsol against HSE06": {"on_each_member's_sign": {"agree": 6, "disagree": 0}, "on_each_pair's_order": {"agree": 14, "disagree": 1}, "mean_difference": -62.0, "mean_absolute_difference_as_percent_of_the_mean_size": 24.3, "mean_absolute_difference_in_changes_between_members_as_percent_of_their_mean_size": 47.5}}}]}